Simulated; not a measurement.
{"formula": "CaAu2F8", "space_group": "P4/mcc", "property": "phonon spectrum", "method": {"name": "harmonic phonons by finite displacements in r²SCAN", "program": "The DFT code for the forces and phonopy 4.13 for the interpolation, with our own scripts for the force constants and sums", "known_error": "In our tests of r²SCAN on insulators without moments, the highest optical frequency at Γ, without any longitudinal shift, was typically 1.3% from the measured one (91 crystals) and the entropy at 298 K 1.2% (62), with nine in ten within about 6 and 4%, but one soft polar mode was 30% too low."}, "notes": ["The force constants are from frozen waves at 6 distinct wavevectors, on a superlattice that is at least 11 Å across.", "The LO–TO splitting is from Born charges and ε∞ found by perturbation theory with r²SCAN.", "The sums over the modes are given whether or not the crystal survives to each temperature, and leave out anharmonicity and thermal expansion.", "An instability between the calculated wavevectors could be missed, as could a weak one to a uniform strain.", "The Debye temperature is that of a Debye spectrum with the same mean frequency, and can lie far from the usual one, which rests on the sound waves.", "The dispersion's lines are in the reciprocal axes of the conventional cell, and run from Γ up to the wave that doubles the primitive cell. A point with * is interpolated, which is least sure for the lowest branches, and can make a real mode imaginary. At ζ = 0 the longitudinal modes have their shift for that direction.", "The values leave out spin–orbit coupling.", "The remaining notes are on the crystal's structure and ground state.", "In our tests on compounds of Rh, Ir, Pd, Pt or Au with oxygen or a halogen, the gap in r²SCAN was typically 30 to 50% narrower than HSE06's, which may itself be too wide."], "values": {"has_imaginary_modes": false, "highest_frequency_cm-1": 644, "optical_frequencies_at_gamma_cm-1": [49, 49, 51, 51, 56, 60, 75, 80, 80, 83, 83, 96, 96, 136, 136, 144, 149, 153, 174, 174, 192, 195, 195, 210, 211, 214, 218, 223, 227, 231, 236, 244, 244, 246, 249, 249, 253, 254, 254, 268, 273, 273, 277, 282, 288, 298, 298, 552, 552, 560, 560, 575, 578, 578, 581, 583, 587, 591, 591, 593, 593, 593, 644], "frequencies_at_zone_boundary_cm-1": {"M": [25, 38, 48, 48, 57, 57, 65, 65, 68, 70, 70, 77, 86, 88, 103, 106, 109, 109, 149, 169, 169, 170, 170, 170, 181, 200, 205, 212, 212, 230, 230, 234, 234, 234, 237, 240, 251, 251, 259, 259, 259, 262, 273, 283, 286, 286, 286, 286, 287, 288, 550, 552, 560, 576, 576, 578, 578, 581, 588, 588, 591, 591, 592, 595, 595, 627], "Z": [29, 29, 29, 29, 50, 50, 58, 58, 71, 71, 71, 71, 89, 89, 89, 89, 146, 146, 148, 148, 148, 148, 174, 174, 216, 216, 219, 219, 225, 225, 226, 226, 226, 226, 240, 240, 247, 247, 247, 247, 254, 254, 263, 263, 290, 290, 290, 290, 302, 302, 555, 555, 555, 555, 578, 578, 587, 587, 587, 587, 590, 590, 592, 592, 643, 643], "A": [32, 32, 52, 52, 52, 52, 64, 64, 72, 72, 80, 80, 87, 87, 96, 96, 129, 129, 129, 129, 168, 168, 174, 174, 207, 207, 207, 207, 227, 227, 227, 227, 230, 230, 236, 236, 254, 254, 254, 254, 261, 261, 278, 278, 284, 284, 284, 284, 288, 288, 555, 555, 556, 556, 585, 585, 585, 585, 586, 586, 592, 592, 592, 592, 611, 611], "X": [39, 40, 45, 52, 56, 58, 61, 62, 62, 72, 72, 78, 80, 86, 89, 95, 126, 132, 140, 145, 150, 162, 175, 179, 195, 195, 206, 206, 223, 223, 229, 231, 239, 240, 241, 242, 250, 252, 253, 255, 258, 259, 264, 268, 270, 283, 285, 286, 296, 314, 554, 554, 556, 557, 577, 578, 582, 582, 585, 589, 595, 598, 599, 600, 614, 621], "R": [43, 43, 50, 50, 58, 58, 59, 59, 63, 63, 82, 82, 85, 85, 87, 87, 126, 126, 149, 149, 162, 162, 172, 172, 191, 191, 207, 207, 212, 212, 228, 228, 246, 246, 250, 250, 251, 251, 255, 255, 260, 260, 270, 270, 270, 270, 283, 283, 305, 305, 556, 556, 557, 557, 577, 577, 577, 577, 588, 588, 592, 592, 602, 602, 620, 620]}, "dispersion_cm-1": {"(ζ, 0, 0)": {"ζ = 0": [0, 0, 0, 49, 49, 51, 51, 56, 60, 75, 80, 82, 83, 83, 96, 98, 136, 136, 144, 149, 153, 174, 174, 192, 195, 200, 210, 211, 214, 218, 223, 227, 231, 236, 244, 245, 246, 249, 253, 254, 254, 257, 268, 273, 274, 277, 282, 288, 298, 329, 552, 552, 560, 560, 575, 578, 581, 583, 587, 591, 591, 591, 593, 593, 624, 644], "ζ = 1/4*": [23, 27, 36, 47, 55, 56, 58, 59, 65, 68, 71, 83, 84, 87, 89, 95, 134, 139, 139, 149, 156, 158, 172, 186, 196, 201, 202, 217, 218, 220, 221, 232, 234, 235, 247, 247, 247, 249, 250, 253, 258, 260, 268, 268, 278, 278, 280, 281, 299, 323, 553, 553, 557, 558, 578, 582, 582, 583, 583, 586, 589, 594, 597, 599, 623, 631], "ζ = 1/2": [39, 40, 45, 52, 56, 58, 61, 62, 62, 72, 72, 78, 80, 86, 89, 95, 126, 132, 140, 145, 150, 162, 175, 179, 195, 195, 206, 206, 223, 223, 229, 231, 239, 240, 241, 242, 250, 252, 253, 255, 258, 259, 264, 268, 270, 283, 285, 286, 296, 314, 554, 554, 556, 557, 577, 578, 582, 582, 585, 589, 595, 598, 599, 600, 614, 621]}, "(ζ, ζ, 0)": {"ζ = 0": [0, 0, 0, 49, 49, 51, 51, 56, 60, 75, 80, 82, 83, 83, 96, 98, 136, 136, 144, 149, 153, 174, 174, 192, 195, 200, 210, 211, 214, 218, 223, 227, 231, 236, 244, 245, 246, 249, 253, 254, 254, 257, 268, 273, 274, 277, 282, 288, 298, 329, 552, 552, 560, 560, 575, 578, 581, 583, 587, 591, 591, 591, 593, 593, 624, 644], "ζ = 1/4*": [32, 36, 43, 43, 56, 57, 60, 66, 66, 67, 68, 78, 83, 88, 91, 94, 126, 138, 142, 150, 157, 163, 168, 174, 195, 199, 210, 219, 219, 220, 226, 234, 236, 238, 241, 245, 248, 250, 251, 257, 257, 260, 266, 267, 280, 280, 280, 283, 300, 313, 551, 553, 556, 564, 578, 578, 579, 582, 587, 589, 589, 591, 597, 598, 621, 625], "ζ = 1/2": [25, 38, 48, 48, 57, 57, 65, 65, 68, 70, 70, 77, 86, 88, 103, 106, 109, 109, 149, 169, 169, 170, 170, 170, 181, 200, 205, 212, 212, 230, 230, 234, 234, 234, 237, 240, 251, 251, 259, 259, 259, 262, 273, 283, 286, 286, 286, 286, 287, 288, 550, 552, 560, 576, 576, 578, 578, 581, 588, 588, 591, 591, 592, 595, 595, 627]}, "(0, 0, ζ)": {"ζ = 0": [0, 0, 0, 49, 49, 51, 51, 56, 60, 75, 80, 80, 83, 83, 96, 96, 136, 136, 144, 149, 153, 174, 174, 195, 195, 209, 210, 211, 214, 218, 223, 227, 236, 239, 244, 244, 246, 249, 249, 253, 254, 254, 268, 273, 273, 277, 288, 298, 298, 308, 552, 552, 560, 560, 575, 578, 578, 583, 587, 591, 591, 593, 593, 593, 642, 644], "ζ = 1/4*": [15, 15, 26, 40, 40, 57, 60, 61, 61, 68, 78, 78, 84, 84, 95, 95, 139, 139, 145, 148, 160, 163, 163, 192, 207, 207, 211, 216, 218, 220, 223, 230, 232, 242, 242, 243, 244, 247, 247, 248, 248, 257, 267, 268, 280, 280, 295, 296, 296, 306, 553, 553, 558, 558, 576, 581, 581, 581, 588, 591, 591, 591, 591, 593, 642, 643], "ζ = 1/2": [29, 29, 29, 29, 50, 50, 58, 58, 71, 71, 71, 71, 89, 89, 89, 89, 146, 146, 148, 148, 148, 148, 174, 174, 216, 216, 219, 219, 225, 225, 226, 226, 226, 226, 240, 240, 247, 247, 247, 247, 254, 254, 263, 263, 290, 290, 290, 290, 302, 302, 555, 555, 555, 555, 578, 578, 587, 587, 587, 587, 590, 590, 592, 592, 643, 643]}}, "density_of_states": {"bin_width_cm-1": 40, "percent_of_modes": [3, 15, 7, 7, 7, 12, 18, 7, 0, 0, 0, 0, 0, 6, 15, 3, 0]}, "mean_frequency_cm-1": 274, "mean_frequency_by_element_cm-1": {"Ca": 219, "Au": 145, "F": 312}, "debye_temperature_of_the_mean_frequency_K": 525, "widest_gap_cm-1": 221, "branch_groups": [{"branches": 50, "range_cm-1": [0, 329], "kinetic_energy_percent": {"F": 67, "Au": 21, "Ca": 12}}, {"branches": 16, "range_cm-1": [550, 644], "kinetic_energy_percent": {"F": 92}}], "zero_point_energy_meV_per_atom": 50.9, "vibrational_free_energy_meV_per_atom": {"50 K": 50, "100 K": 47, "200 K": 31, "298 K": 7, "600 K": -107, "1000 K": -314}, "vibrational_entropy_J_per_K_mol_atoms": {"50 K": 3.8, "100 K": 9.6, "200 K": 19.9, "298 K": 27.6, "600 K": 43.4, "1000 K": 55.7}, "isochoric_heat_capacity_J_per_K_mol_atoms": {"50 K": 5.8, "100 K": 11.5, "200 K": 17.9, "298 K": 20.8, "600 K": 23.7, "1000 K": 24.5}, "isochoric_specific_heat_at_298_K_J_per_g_K": 0.391, "mean_on_site_force_constant_N_per_m": {"Ca": 127, "Au": 580, "F": 150}, "rms_displacement_along_one_axis_at_298_K_Å": {"Ca": 0.106, "Au": 0.107, "F": 0.149}, "rms_displacement_along_one_axis_at_0_K_Å": {"Ca": 0.049, "Au": 0.035, "F": 0.069}, "rms_displacement_by_axis_at_298_K_Å": {"Ca": {"c": 0.095, "perpendicular to c": 0.111}, "Au": {"c": 0.11, "perpendicular to c": 0.105}, "F": {"c": 0.152, "perpendicular to c": 0.147}}}, "structure": {"cell": {"a": 5.806, "c": 10.513}, "sites": [["Ca", "2a", 0, 0, 0.25], ["Au", "4e", 0, 0.5, 0], ["F", "16n", 0.1417, 0.3072, 0.1278]], "relaxed_in": "r²SCAN", "starting_structure": "a guess, made by putting other elements into another crystal's structure, and relaxing or resizing it with learned potentials"}, "ground_state": {"method": "r²SCAN", "program": "dft", "energy_above_hull_meV_per_atom": 0, "magnetic_order": "none"}, "notes_on_the_results": {"notes": ["The optical frequencies at Γ are without the shift of the longitudinal modes, which takes none above the highest.", "The zone's boundary is listed only where a wave doubles the cell. The softest mode there has 74% of its kinetic energy on Au and 26% on F, and moves the atoms mostly perpendicular to c."]}, "run_times": {"this_property": ["r²SCAN single point (22 atoms, 64 k-points): 19 s on 4 vCPUs (AMD EPYC).", "r²SCAN single point, 46 runs: from 11 s (22 atoms, 64 k-points) to 53 s (44 atoms, 32 k-points) on 16 vCPUs, summing to 22 min.", "r²SCAN DFPT permittivity and Born charges with their ground state (22 atoms, 75 k-points, further k-points of its own for the field's response): 27 s on 16 vCPUs (AMD EPYC).", "phonopy, phonon spectrum and thermal properties from given force constants (22 atoms): 6 s on 4 vCPUs (Intel Xeon).", "phonopy, phonon density of states from given force constants (22 atoms): 2 s on 4 vCPUs (Intel Xeon).", "phonopy, phonon dispersion from given force constants (22 atoms): 2 s on 4 vCPUs (Intel Xeon).", "Together these used 6.0 vCPU-hours."]}}